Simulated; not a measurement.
{"series": "Wet etching of Si(SiH₃)₃–F by H₃O⁺ (hydrolysis)", "what_changes": "the number of explicit waters", "about": "These values are gathered from the members' own records, and the series may have further members that aren't given here. A pair of members is compared in the methods that have both. The methods disagree on it if two put it in opposite orders, each by more than any stated margin, and it's otherwise too close to tell if one is within that margin. Signs are counted likewise. A percentage is null where the mean size is within the margin. Agreement between methods doesn't show that they're right.", "quantities": [{"quantity": "the free-energy barrier at 25 °C, in kJ/mol, as the largest rise from the separate reactants, their complex or an intermediate", "methods_and_checks": ["Each cluster is a free molecule, whose name gives the bond that breaks after a dash, or as atoms 1 and 2 of its SMILES, and one step's rate isn't a film's etch rate. The functionals' values are def2-TZVPD single points by PySCF 2.15.1, in SMD water unless another continuum is named, on B3LYP-D4's structures, which a learned potential proposed, and with B3LYP-D4's vibrations. Any CCSD(T) is Psi4 1.11's DLPNO, with MP2's correction to the basis limit and ωB97M-V's solvation. The separate reactants are the cluster alone, and the etchant with its waters, each at 1 mol/L but for water, which is pure. Every method's barrier is along the path whose top is the lowest found by ωB97M-V, though it may start from a minimum beside that path, and every method's highest free energy is on that same path, which needn't be the lowest by the other methods. These calculations missed their check against measurements. ωB97M-V's barriers are 13 kJ/mol (17%) off on average for molecules in water, and order 49 of 53 clearly different pairs rightly, but its differences are about as far off as the measured ones are large. Against films' etch rates it's 27 kJ/mol (30%) off for Si, Ge and their compounds, and 44 (54%) too low for metals' oxides. It orders only 24 of 35 clear pairs of films rightly, and wrongly makes nitride faster than silica in dilute HF, and Ge slower than Si in H₂O₂.", {"for": ["no further water molecules", "1 further water molecule"], "about": "The continuum alone hydrates a small ion too weakly, so with few waters the separate reactants lie too high, by tens of kJ/mol where there are none, and the levels above them are too low. The barrier can still be much higher, with so little water to carry a proton or hydrate the group that leaves."}, "Water's own path also runs in such a bath, so a barrier above water's doesn't mean that this etchant slows the step.", {"for": ["2 further water molecules", "3 further water molecules", "4 further water molecules", "6 further water molecules"], "about": "H₃O⁺ has to stay beside the bond, and one of its own few waters attacks, so its barrier is probably higher than in a bath. "}], "members": [{"member": "no further water molecules", "note": "Direct.", "ωB97M-V": 182.3, "PBE0-D3(BJ)": 180.7, "r²SCAN-D4": 185.8, "LC-ωPBE-D3(BJ)": 188.3, "CCSD(T)": 194.3, "ωB97M-V in C-PCM": 162.6}, {"member": "1 further water molecule", "note": "Direct. Its record lists a doubt.", "ωB97M-V": 102.8, "PBE0-D3(BJ)": 106.7, "r²SCAN-D4": 114.4, "LC-ωPBE-D3(BJ)": 103.6, "CCSD(T)": 104.9, "ωB97M-V in C-PCM": 101.6}, {"member": "2 further water molecules", "note": "Direct.", "PBE0-D3(BJ)": 81.1, "r²SCAN-D4": 81.8, "LC-ωPBE-D3(BJ)": 75.3, "CCSD(T)": 89.3, "ωB97M-V in C-PCM": 82.1}, {"member": "3 further water molecules", "note": "Direct. Its record lists a doubt.", "PBE0-D3(BJ)": 89.3, "r²SCAN-D4": 91.5, "LC-ωPBE-D3(BJ)": 87.8, "CCSD(T)": 97.5, "ωB97M-V in C-PCM": 106.8}, {"member": "4 further water molecules", "note": "Associative. Its record lists a doubt.", "PBE0-D3(BJ)": 76.9, "r²SCAN-D4": 77.3, "LC-ωPBE-D3(BJ)": 70.3, "ωB97M-V in C-PCM": 87.8}, {"member": "6 further water molecules", "note": "Direct.", "PBE0-D3(BJ)": 64.3, "r²SCAN-D4": 60.8, "LC-ωPBE-D3(BJ)": 59.9, "ωB97M-V in C-PCM": 80.1}]}, {"quantity": "the path's highest free energy above the separate reactants at 25 °C, in kJ/mol", "methods_and_checks": ["Each cluster is a free molecule, whose name gives the bond that breaks after a dash, or as atoms 1 and 2 of its SMILES, and one step's rate isn't a film's etch rate. The functionals' values are def2-TZVPD single points by PySCF 2.15.1, in SMD water unless another continuum is named, on B3LYP-D4's structures, which a learned potential proposed, and with B3LYP-D4's vibrations. Any CCSD(T) is Psi4 1.11's DLPNO, with MP2's correction to the basis limit and ωB97M-V's solvation. The separate reactants are the cluster alone, and the etchant with its waters, each at 1 mol/L but for water, which is pure. Every method's barrier is along the path whose top is the lowest found by ωB97M-V, though it may start from a minimum beside that path, and every method's highest free energy is on that same path, which needn't be the lowest by the other methods. These calculations missed their check against measurements. ωB97M-V's barriers are 13 kJ/mol (17%) off on average for molecules in water, and order 49 of 53 clearly different pairs rightly, but its differences are about as far off as the measured ones are large. Against films' etch rates it's 27 kJ/mol (30%) off for Si, Ge and their compounds, and 44 (54%) too low for metals' oxides. It orders only 24 of 35 clear pairs of films rightly, and wrongly makes nitride faster than silica in dilute HF, and Ge slower than Si in H₂O₂.", {"for": ["no further water molecules", "1 further water molecule"], "about": "The continuum alone hydrates a small ion too weakly, so with few waters the separate reactants lie too high, by tens of kJ/mol where there are none, and the levels above them are too low. The barrier can still be much higher, with so little water to carry a proton or hydrate the group that leaves."}, "Water's own path also runs in such a bath, so a barrier above water's doesn't mean that this etchant slows the step.", {"for": ["2 further water molecules", "3 further water molecules", "4 further water molecules", "6 further water molecules"], "about": "H₃O⁺ has to stay beside the bond, and one of its own few waters attacks, so its barrier is probably higher than in a bath. "}], "members": [{"member": "no further water molecules", "ωB97M-V": 182.3, "PBE0-D3(BJ)": 180.7, "r²SCAN-D4": 185.8, "LC-ωPBE-D3(BJ)": 188.3, "CCSD(T)": 194.3, "ωB97M-V in C-PCM": 162.6}, {"member": "1 further water molecule", "ωB97M-V": 102.8, "PBE0-D3(BJ)": 106.7, "r²SCAN-D4": 114.4, "LC-ωPBE-D3(BJ)": 103.6, "CCSD(T)": 104.9, "ωB97M-V in C-PCM": 101.6}, {"member": "2 further water molecules", "PBE0-D3(BJ)": 81.1, "r²SCAN-D4": 81.8, "LC-ωPBE-D3(BJ)": 75.3, "CCSD(T)": 89.3, "ωB97M-V in C-PCM": 82.1}, {"member": "3 further water molecules", "PBE0-D3(BJ)": 89.3, "r²SCAN-D4": 91.5, "LC-ωPBE-D3(BJ)": 87.8, "CCSD(T)": 97.5, "ωB97M-V in C-PCM": 106.8}, {"member": "4 further water molecules", "PBE0-D3(BJ)": 76.9, "r²SCAN-D4": 77.3, "LC-ωPBE-D3(BJ)": 70.3, "ωB97M-V in C-PCM": 87.8}, {"member": "6 further water molecules", "PBE0-D3(BJ)": 64.3, "r²SCAN-D4": 60.8, "LC-ωPBE-D3(BJ)": 59.9, "ωB97M-V in C-PCM": 80.1}]}]}